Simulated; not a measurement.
{"material": "P4/mmm TaRu(110) on Fdd2 PtF₄(110)", "family": "metals on semiconductors and insulators", "design": {"substrate": "PtF4", "film": "TaRu", "fit": 1}, "method": "One abrupt interface between two stoichiometric slabs in vacuum, at 0 K, with the film strained to the substrate. Indices are on the axes of each space group's standard setting. Each crystal was relaxed beforehand in r²SCAN+rVV10 in VASP. The learned potential PET-MAD ranked its faces and endings, and with D3 chose the arrangement, and but for magnetic metals and some other magnets set the film's thinning and inner displacements and each slab's far face, which DFT holds as they are. r²SCAN+rVV10 in our DFT code (PAW, 480 eV, dipole correction) relaxed up to 6 Å on each side of the interface, and the same atoms of each slab alone, for up to three pairs of endings. The values are those of the pair with the highest work of separation less the cost of its two cuts, which is the potential's less what the bare slabs gain in DFT. Band edges are those of the unstrained bulk crystals in HSE06, plus any spin–orbit shift from r²SCAN in VASP, lined up by the atoms' potentials in each slab's middle, and followed to the interface along any field there.", "check_against_measurements": {"summary": "The barriers were compared with published measurements on 249 pairs, whatever face was measured and with a pair's two barriers related by its measured gap, and were 0.45 eV off for electrons and 0.53 for holes (root mean square), with the largest misses on wide gaps. Their differences between two substrates under one metal beat predicting none, though for electrons only narrowly without the gaps of over 5 eV, but those between two metals on one substrate didn't: they were 0.44 eV off against 0.38, though 70% of those measured at 0.2 eV or more had the right sign. The works were compared with those of 62 pairs, mostly from liquid drops on ceramics or glass and then raised by 28% (the median by which the solid metals' calculated surface energies exceed their liquids' measured surface tensions), and were 0.76 J/m² too high on average, most of all on nitrides, SiC and diamond, and their differences were worse than predicting none (1.04 against 0.54 J/m²). The dipole is unchecked. Where two metals' barriers were calculated to differ by 0.65 eV or more, the measured difference was typically a third of that, so a ranking of metals is the calculation's, and may not hold in real contacts. The 25 electron barriers that were calculated at 0.6 eV or less, with 1.5 eV or more for holes, were 0.5 eV too low on average. About a fifth of the library was added after this comparison: most of its magnets, ordered alloys and semimetals, every crystal of over 24 atoms, and those with Pr, Nd or a noble gas. Eleven electron barriers with those metals, seven of them Cr's, were then 0.77 eV off, or 0.43 without Cr on BN, which was 2.2 eV too low. Three more were stopped unfinished.", "properties": {"electron barrier": {"bar": "missed, with an error in a change of substrate of 0.63 eV, against a bar of 0.40 and 1.31 for predicting no change", "least_change_taken_as_resolved": "0.65 eV"}, "hole barrier": {"bar": "missed, with an error in a change of substrate of 0.80 eV, against a bar of 0.40 and 1.71 for predicting no change", "least_change_taken_as_resolved": "0.8 eV"}}, "failed": {"a barrier's change between two metals on one substrate": "an error of 0.44 eV, against a bar of 0.40 and 0.38 for predicting no change", "work of separation": "an error in a change of 1.04 J/m², against a bar of 0.45 and 0.54 for predicting no change"}}, "known_limit": "Against measurements of liquid metals on crystals with a gap, this method's works of separation did worse than predicting no change. They are those of ideal, clean faces, and can be many times the measured ones, above all on diamond, SiC and nitrides.", "warnings": ["Nothing tests how far the two crystals would react in time, or whether this interface could be grown. Other faces, endings or oxygen contents can give very different values."], "caution": "Some of these results are doubtful; see the notes after them.", "substrate": {"formula": "PtF4", "space_group": "Fdd2", "lattice_lengths_A": [9.236, 9.595, 5.534], "face": "(110)", "cells_in_the_ending": 1, "outer_planes_before_relaxing": "F, F at 0.6 Å, Pt₂F₂ at 1.8 Å, F₂ at 2.2 Å (the cut goes through a plane of F₂, and leaves it partly filled, with F)", "on_the_relaxed_bare_face": "each element's outermost atom lies at a depth of 0.0 Å for F and 1.9 Å for Pt", "hse06_gap_eV": 3.3, "r2scan_rvv10_gap_without_spin_orbit_coupling_eV": 1.82, "spin_orbit_coupling_included": true, "bare_ionisation_energy_eV": 9.99, "bare_electron_affinity_eV": 6.69}, "film": {"formula": "TaRu", "space_group": "P4/mmm", "lattice_lengths_A": [3.042, 3.042, 3.378], "face": "(110)", "cells_in_the_ending": 1, "outer_planes_before_relaxing": "TaRu, TaRu at 2.2 Å", "on_the_relaxed_bare_face": "each element's outermost atom lies at a depth of 0.0 Å for Ta and 0.2 Å for Ru", "note": "The lattice lengths are the unstrained crystal's, and the bare levels the strained film's.", "bare_work_function_eV": 4.72}, "fit": "5 cells of TaRu(110) on 2 of PtF₄(110), with [1-11] along [001], in 73.7 Å² and 180 atoms; the film is strained by +2.7% and −1.3% in the plane and −1.3% along its normal", "values": {"electron_barrier_eV": 1.97, "hole_barrier_eV": 1.33, "work_of_separation_J_per_m2": 5.05, "shortest_distance_across_A": 1.88, "interface_dipole_eV": -3.93}, "standard_errors": {}, "definitions": {"electron_barrier_eV": "The substrate's conduction edge less the Fermi level.", "hole_barrier_eV": "The Fermi level less the substrate's valence edge.", "work_of_separation_J_per_m2": "The energy to part the interface into two relaxed slabs, with the film still strained.", "shortest_distance_across_A": "The shortest distance between an atom of the substrate and one of the film.", "interface_dipole_eV": "How far joining raises the film's levels against the substrate's, from where a common vacuum level puts them."}, "search": ["the learned potential PET-MAD, with D3's dispersion, relaxed 32 placings, and has a work of separation of 5.25 J/m² for this one", "PtF₄ ends, before relaxing and in one cell of its face, in F, F at 0.6 Å, Pt₂F₂ at 1.8 Å, F₂ at 2.2 Å (the cut goes through a plane of F₂, and leaves it partly filled, with F)", "TaRu ends, before relaxing and in one cell of its face, in TaRu, TaRu at 2.2 Å"], "other_endings": [], "bonding": "shortest distance across 1.88 Å (Ta–F, the film's atom first); contacts within 1.17 times their covalent radii and 0.7 Å of both atoms' shortest: Ta–F 17.6 per nm² at 1.88–2.23 Å, Ru–F 6.8 per nm² at 2.07–2.19 Å, Ru–Pt 2.7 per nm² at 2.56–2.67 Å", "structure": {"cell_A": [[5.534, 0.0, 0.0], [0.0, 13.318, 0.0], [0.0, 0.0, 46.08]], "symbols": "F F F F Pt Pt F F F F F F F F Pt Pt F F F F F F F F Pt Pt F F F F F F F F Pt Pt F F F F F F F F Pt Pt F F F F F F F F Pt Pt F F F F F F F F Pt Pt F F F F F F F F Pt Pt F F F F F F F F Pt Pt F F F F F F F F Pt Pt F F F F F F F F Pt Pt F F F F F F F F Pt Pt F F F F Ta Ru Ta Ru Ta Ru Ta Ru Ta Ru Ta Ru Ta Ru Ta Ru Ta Ru Ta Ru Ta Ru Ta Ru Ta Ru Ta Ru Ta Ru Ta Ru Ta Ru Ta Ru Ta Ru Ta Ru Ta Ru Ta Ru Ta Ru Ta Ru Ta Ru Ta Ru Ta Ru Ta Ru Ta Ru Ta Ru", "substrate_atoms": 120, "positions_from_the_learned_potential_A": [[4.12, 5.76, 6.68], [3.24, 2.82, 6.75], [5.43, 0.72, 8.36], [2.69, 0.7, 8.29], [2.77, 2.65, 8.52], [4.16, 6.0, 8.54], [2.7, 4.6, 8.72], [5.44, 4.63, 8.73], [3.84, 2.45, 10.06], [1.38, 2.5, 10.06], [4.1, 6.28, 10.55], [1.27, 6.31, 10.62], [2.65, 4.18, 11.77], [5.44, 4.18, 11.71], [5.51, 6.12, 11.97], [1.39, 2.81, 11.99], [5.44, 1.42, 12.2], [2.66, 1.46, 12.28], [1.25, 5.94, 13.36], [4.03, 5.94, 13.37], [1.26, 3.15, 13.92], [4.01, 3.16, 13.93], [5.4, 0.99, 15.05], [2.65, 1.0, 15.05], [2.74, 2.95, 15.31], [4.12, 6.28, 15.31], [2.65, 4.9, 15.57], [5.4, 4.91, 15.57], [4.01, 2.74, 16.69], [1.26, 2.74, 16.69], [4.03, 6.61, 17.25], [1.25, 6.62, 17.26], [2.63, 4.44, 18.37], [5.41, 4.45, 18.38], [5.5, 6.4, 18.64], [1.35, 3.08, 18.64], [5.41, 1.7, 18.89], [2.63, 1.71, 18.9], [1.25, 6.19, 20.01], [4.03, 6.2, 20.02], [1.26, 3.41, 20.58], [4.01, 3.41, 20.59], [5.35, 1.19, 21.85], [2.62, 1.25, 21.69], [2.7, 3.2, 21.94], [4.1, 6.5, 22.0], [2.6, 5.14, 22.22], [5.37, 5.14, 22.26], [3.88, 3.07, 23.43], [1.14, 2.93, 23.13], [3.88, 0.13, 23.9], [0.07, 1.77, 25.14], [1.18, 5.42, 24.6], [3.34, 5.18, 26.4], [4.38, 6.83, 26.19], [0.62, 3.63, 24.86], [3.76, 2.84, 26.61], [1.14, 2.34, 27.38], [1.46, 6.28, 27.22], [0.13, 4.29, 26.69], [4.12, 12.41, 6.68], [3.24, 9.48, 6.75], [5.43, 7.38, 8.36], [2.69, 7.36, 8.29], [2.77, 9.31, 8.52], [4.16, 12.65, 8.54], [2.7, 11.26, 8.72], [5.44, 11.29, 8.73], [3.84, 9.11, 10.06], [1.38, 9.16, 10.06], [4.1, 12.94, 10.55], [1.27, 12.97, 10.62], [2.65, 10.83, 11.77], [5.44, 10.84, 11.71], [5.51, 12.78, 11.97], [1.39, 9.47, 11.99], [5.44, 8.08, 12.2], [2.66, 8.12, 12.28], [1.25, 12.6, 13.36], [4.03, 12.6, 13.37], [1.26, 9.81, 13.92], [4.01, 9.82, 13.93], [5.4, 7.65, 15.05], [2.65, 7.65, 15.05], [2.74, 9.61, 15.31], [4.12, 12.94, 15.31], [2.65, 11.56, 15.57], [5.4, 11.57, 15.57], [4.01, 9.4, 16.69], [1.26, 9.4, 16.69], [4.03, 13.27, 17.25], [1.25, 13.27, 17.26], [2.63, 11.1, 18.37], [5.41, 11.11, 18.38], [5.5, 13.06, 18.64], [1.35, 9.73, 18.64], [5.41, 8.36, 18.89], [2.63, 8.37, 18.9], [1.25, 12.85, 20.01], [4.03, 12.86, 20.02], [1.26, 10.07, 20.58], [4.01, 10.07, 20.59], [5.42, 7.81, 21.8], [2.65, 7.88, 21.72], [2.71, 9.83, 21.93], [4.05, 13.17, 22.01], [2.57, 11.78, 22.11], [5.34, 11.85, 22.35], [3.93, 9.64, 23.39], [1.17, 9.49, 23.18], [4.01, 6.79, 23.94], [5.4, 8.54, 25.94], [2.12, 11.62, 24.68], [4.11, 12.22, 26.55], [3.91, 0.89, 26.43], [1.0, 10.15, 24.98], [3.94, 9.96, 27.21], [1.81, 8.5, 27.33], [1.09, 13.23, 26.63], [0.73, 10.7, 26.89], [0.12, 12.61, 39.4], [2.74, 12.75, 39.21], [3.89, 11.38, 37.26], [1.14, 11.36, 37.15], [0.03, 12.69, 35.08], [5.0, 10.05, 35.05], [3.89, 11.37, 32.88], [1.08, 11.34, 32.94], [0.13, 12.85, 30.64], [4.78, 10.24, 30.71], [3.79, 11.66, 28.49], [1.3, 11.37, 28.88], [2.33, 9.94, 39.4], [4.95, 10.08, 39.21], [0.57, 8.71, 37.26], [3.36, 8.69, 37.15], [2.24, 10.03, 35.08], [1.68, 7.38, 35.05], [0.42, 8.6, 32.9], [3.19, 8.86, 32.94], [2.0, 9.9, 30.75], [1.93, 7.18, 30.77], [0.08, 9.05, 28.07], [3.19, 8.74, 28.86], [1.22, 4.62, 39.4], [3.84, 4.76, 39.21], [5.0, 3.39, 37.26], [2.25, 3.37, 37.15], [1.14, 4.7, 35.08], [0.57, 2.06, 35.05], [4.89, 3.33, 32.92], [2.12, 3.54, 32.92], [1.14, 4.74, 30.64], [0.32, 2.28, 30.77], [4.92, 3.4, 28.32], [2.34, 3.43, 28.86], [4.54, 7.28, 39.4], [1.63, 7.42, 39.21], [2.79, 6.05, 37.26], [0.04, 6.03, 37.15], [4.46, 7.37, 35.08], [3.89, 4.72, 35.05], [2.97, 6.16, 32.87], [0.18, 5.91, 32.92], [4.67, 7.5, 30.57], [3.96, 4.76, 30.75], [3.02, 5.88, 28.34], [5.52, 6.12, 28.71], [3.44, 1.95, 39.4], [0.52, 2.09, 39.21], [1.68, 0.72, 37.26], [4.46, 0.7, 37.15], [3.35, 2.04, 35.08], [2.78, 12.71, 35.05], [1.75, 0.73, 32.9], [4.58, 0.59, 32.96], [3.11, 2.08, 30.83], [2.87, 12.59, 30.89], [1.71, 0.57, 28.27], [4.2, 0.86, 28.96]], "relaxed_positions_A": [[4.12, 5.76, 6.68], [3.24, 2.82, 6.75], [5.43, 0.72, 8.36], [2.69, 0.7, 8.29], [2.77, 2.65, 8.52], [4.16, 6.0, 8.54], [2.7, 4.6, 8.72], [5.44, 4.63, 8.73], [3.84, 2.45, 10.06], [1.38, 2.5, 10.06], [4.1, 6.28, 10.55], [1.27, 6.31, 10.62], [2.65, 4.18, 11.77], [5.44, 4.18, 11.71], [5.51, 6.12, 11.97], [1.39, 2.81, 11.99], [5.44, 1.42, 12.2], [2.66, 1.46, 12.28], [1.25, 5.94, 13.36], [4.03, 5.94, 13.37], [1.26, 3.15, 13.92], [4.01, 3.16, 13.93], [5.4, 0.99, 15.05], [2.65, 1.0, 15.05], [2.74, 2.95, 15.31], [4.12, 6.28, 15.31], [2.65, 4.9, 15.57], [5.4, 4.91, 15.57], [4.01, 2.74, 16.69], [1.26, 2.74, 16.69], [4.03, 6.61, 17.25], [1.25, 6.62, 17.26], [2.63, 4.44, 18.37], [5.41, 4.45, 18.38], [5.5, 6.4, 18.64], [1.35, 3.08, 18.64], [5.41, 1.7, 18.89], [2.63, 1.71, 18.9], [1.25, 6.19, 20.01], [4.03, 6.2, 20.02], [1.26, 3.41, 20.58], [4.01, 3.41, 20.59], [5.31, 1.2, 21.86], [2.61, 1.25, 21.68], [2.7, 3.19, 21.92], [4.07, 6.5, 21.98], [2.6, 5.13, 22.2], [5.33, 5.13, 22.26], [3.83, 3.06, 23.44], [1.13, 2.92, 23.09], [3.86, 0.12, 23.92], [0.15, 1.79, 25.09], [1.15, 5.44, 24.57], [3.24, 5.06, 26.34], [4.26, 6.75, 26.11], [0.62, 3.63, 24.82], [3.8, 2.68, 26.53], [1.19, 2.35, 27.27], [1.36, 6.19, 27.13], [0.07, 4.28, 26.65], [4.12, 12.41, 6.68], [3.24, 9.48, 6.75], [5.43, 7.38, 8.36], [2.69, 7.36, 8.29], [2.77, 9.31, 8.52], [4.16, 12.65, 8.54], [2.7, 11.26, 8.72], [5.44, 11.29, 8.73], [3.84, 9.11, 10.06], [1.38, 9.16, 10.06], [4.1, 12.94, 10.55], [1.27, 12.97, 10.62], [2.65, 10.83, 11.77], [5.44, 10.84, 11.71], [5.51, 12.78, 11.97], [1.39, 9.47, 11.99], [5.44, 8.08, 12.2], [2.66, 8.12, 12.28], [1.25, 12.6, 13.36], [4.03, 12.6, 13.37], [1.26, 9.81, 13.92], [4.01, 9.82, 13.93], [5.4, 7.65, 15.05], [2.65, 7.65, 15.05], [2.74, 9.61, 15.31], [4.12, 12.94, 15.31], [2.65, 11.56, 15.57], [5.4, 11.57, 15.57], [4.01, 9.4, 16.69], [1.26, 9.4, 16.69], [4.03, 13.27, 17.25], [1.25, 13.27, 17.26], [2.63, 11.1, 18.37], [5.41, 11.11, 18.38], [5.5, 13.06, 18.64], [1.35, 9.73, 18.64], [5.41, 8.36, 18.89], [2.63, 8.37, 18.9], [1.25, 12.85, 20.01], [4.03, 12.86, 20.02], [1.26, 10.07, 20.58], [4.01, 10.07, 20.59], [5.38, 7.82, 21.78], [2.63, 7.88, 21.69], [2.71, 9.83, 21.93], [4.03, 13.16, 22.01], [2.55, 11.78, 22.12], [5.31, 11.82, 22.35], [3.89, 9.62, 23.41], [1.14, 9.47, 23.13], [3.94, 6.82, 23.92], [5.36, 8.44, 25.94], [1.98, 11.59, 24.6], [3.96, 12.03, 26.43], [3.78, 0.71, 26.35], [0.93, 10.08, 24.94], [4.01, 9.85, 27.28], [1.85, 8.4, 27.19], [0.96, 13.17, 26.58], [0.72, 10.61, 26.89], [0.1, 12.53, 39.33], [2.72, 12.67, 39.14], [3.88, 11.3, 37.19], [1.12, 11.28, 37.07], [0.01, 12.62, 35.0], [4.98, 9.97, 34.98], [3.87, 11.3, 32.81], [1.08, 11.27, 32.83], [0.11, 12.74, 30.64], [4.78, 10.11, 30.6], [3.76, 11.61, 28.39], [1.31, 11.42, 28.8], [2.31, 9.86, 39.33], [4.93, 10.01, 39.14], [0.56, 8.64, 37.19], [3.34, 8.62, 37.07], [2.23, 9.95, 35.0], [1.66, 7.3, 34.98], [0.44, 8.57, 32.84], [3.16, 8.79, 32.86], [2.05, 9.85, 30.62], [1.84, 7.1, 30.73], [0.17, 8.93, 28.09], [3.16, 8.52, 28.78], [1.21, 4.54, 39.33], [3.83, 4.68, 39.14], [4.98, 3.31, 37.19], [2.23, 3.29, 37.07], [1.12, 4.63, 35.0], [0.55, 1.98, 34.98], [4.9, 3.28, 32.83], [2.08, 3.48, 32.84], [1.1, 4.65, 30.55], [0.38, 2.09, 30.73], [4.94, 3.29, 28.24], [2.39, 3.31, 28.83], [4.53, 7.2, 39.33], [1.61, 7.34, 39.14], [2.77, 5.97, 37.19], [0.02, 5.95, 37.07], [4.44, 7.29, 35.0], [3.87, 4.64, 34.98], [2.9, 6.03, 32.79], [0.13, 5.85, 32.85], [4.6, 7.37, 30.65], [3.99, 4.61, 30.67], [2.87, 5.78, 28.25], [5.33, 6.41, 28.53], [3.42, 1.87, 39.33], [0.51, 2.01, 39.14], [1.66, 0.64, 37.19], [4.44, 0.62, 37.07], [3.33, 1.96, 35.0], [2.77, 12.63, 34.98], [1.72, 0.67, 32.88], [4.54, 0.54, 32.9], [3.15, 1.98, 30.77], [2.85, 12.56, 30.82], [1.74, 0.56, 28.13], [4.29, 0.78, 28.86]], "largest_force_eV_per_A": 0.148}, "notes_on_the_results": {"warnings": ["Alone, the slab of PtF₄ has states deep in its gap, as a face that isn't fully reconstructed does. Its bare levels, the dipole and the work may therefore be far from a real surface's, and so may the line-up where the crystals hardly bond.", "The joined cell has rearranged, moving an atom of F in PtF₄ by 2.9 Å, and another search could end elsewhere.", "The crystals have begun to react or mix, and the values include that. These atoms have lost at least half of their shortest bonds to their own crystal, and are bonded to the other: 8 F of PtF₄ (from Pt to Ta) and 1 Pt of PtF₄ (from F to Ru)."]}, "run_times": ["structure search with the learned potential PET-MAD and D3 (180 atoms): 515 s on 16 vCPUs (Intel Xeon).", "r²SCAN+rVV10 potentials and edges of a bulk crystal in our DFT code (10 atoms): 12 s on 16 vCPUs (AMD EPYC).", "HSE06 band edges of a bulk crystal in our DFT code (10 atoms): 19 s on 16 vCPUs (AMD EPYC).", "r²SCAN+rVV10 relaxation of a slab in our DFT code, 5 runs (60 to 180 atoms): 137 to 4,093 s each on 16 vCPUs (AMD EPYC, Intel Xeon).", "r²SCAN+rVV10 single point of a slab in our DFT code (180 atoms): 546 s on 60 vCPUs (AMD EPYC).", "r²SCAN+rVV10 single point of a slab in our DFT code, 2 runs (60 to 120 atoms): 113 to 266 s each on 16 vCPUs (Intel Xeon)."]}